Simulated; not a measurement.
{"material": "P6₃/mmc Zr₂InN(0001) on Fm-3m PbS(111)", "family": "metals on semiconductors and insulators", "design": {"substrate": "PbS", "film": "Zr2InN", "fit": 1}, "method": "One abrupt interface between two stoichiometric slabs in vacuum, at 0 K, with the film strained to the substrate. Indices are on the axes of each space group's standard setting. Each crystal was relaxed beforehand in r²SCAN+rVV10 in VASP. The learned potential PET-MAD ranked its faces and endings, and with D3 chose the arrangement, and but for magnetic metals and some other magnets set the film's thinning and inner displacements and each slab's far face, which DFT holds as they are. r²SCAN+rVV10 in our DFT code (PAW, 480 eV, dipole correction) relaxed up to 6 Å on each side of the interface, and the same atoms of each slab alone, for up to three pairs of endings. The values are those of the pair with the highest work of separation less the cost of its two cuts, which is the potential's. Band edges are those of the unstrained bulk crystals in HSE06, plus any spin–orbit shift, lined up by the atoms' potentials in each slab's middle, and followed to the interface along any field there. The spin–orbit shifts of PbS are HSE06's own, on that build. They're how far the whole zone's edges move, against the mean potential, when the coupling is turned on.", "check_against_measurements": {"summary": "The barriers were compared with published measurements on 249 pairs, whatever face was measured and with a pair's two barriers related by its measured gap, and were 0.45 eV off for electrons and 0.53 for holes (root mean square), with the largest misses on wide gaps. Their differences between two substrates under one metal beat predicting none, though for electrons only narrowly without the gaps of over 5 eV, but those between two metals on one substrate didn't: they were 0.44 eV off against 0.38, though 70% of those measured at 0.2 eV or more had the right sign. The works were compared with those of 62 pairs, mostly from liquid drops on ceramics or glass and then raised by 28% (the median by which the solid metals' calculated surface energies exceed their liquids' measured surface tensions), and were 0.76 J/m² too high on average, most of all on nitrides, SiC and diamond, and their differences were worse than predicting none (1.04 against 0.54 J/m²). The dipole is unchecked. Where two metals' barriers were calculated to differ by 0.65 eV or more, the measured difference was typically a third of that, so a ranking of metals is the calculation's, and may not hold in real contacts. The 25 electron barriers that were calculated at 0.6 eV or less, with 1.5 eV or more for holes, were 0.5 eV too low on average. About a fifth of the library was added after this comparison: most of its magnets, ordered alloys and semimetals, every crystal of over 24 atoms, and those with Pr, Nd or a noble gas. Eleven electron barriers with those metals, seven of them Cr's, were then 0.77 eV off, or 0.43 without Cr on BN, which was 2.2 eV too low. Three more were stopped unfinished.", "properties": {"electron barrier": {"bar": "missed, with an error in a change of substrate of 0.63 eV, against a bar of 0.40 and 1.31 for predicting no change", "least_change_taken_as_resolved": "0.65 eV"}, "hole barrier": {"bar": "missed, with an error in a change of substrate of 0.80 eV, against a bar of 0.40 and 1.71 for predicting no change", "least_change_taken_as_resolved": "0.8 eV"}}, "failed": {"a barrier's change between two metals on one substrate": "an error of 0.44 eV, against a bar of 0.40 and 0.38 for predicting no change", "work of separation": "an error in a change of 1.04 J/m², against a bar of 0.45 and 0.54 for predicting no change"}}, "known_limit": "Against measurements of liquid metals on crystals with a gap, this method's works of separation did worse than predicting no change. They are those of ideal, clean faces, and can be many times the measured ones, above all on diamond, SiC and nitrides. Our DFT code often warns that a k-mesh, which is shifted off Γ, lacks the crystal's symmetry. For 107 bulk crystals with that warning, the HSE06 gaps were within 0.1 eV of VASP's. Its effect on the slabs is untested.", "warnings": ["Nothing tests how far the two crystals would react in time, or whether this interface could be grown. Other faces, endings or oxygen contents can give very different values."], "caution": "Some of these results are doubtful; see the notes after them.", "substrate": {"formula": "PbS", "space_group": "Fm-3m", "lattice_lengths_A": [5.944, 5.944, 5.944], "face": "(111)", "cells_in_the_ending": 2, "outer_planes_before_relaxing": "Pb, S₂ at 1.7 Å", "on_the_relaxed_bare_face": "each element's outermost atom lies at a depth of 0.0 Å for Pb and 1.3 Å for S", "hse06_gap_eV": 0.3, "r2scan_rvv10_gap_without_spin_orbit_coupling_eV": 0.59, "spin_orbit_coupling_included": true, "bare_ionisation_energy_eV": 4.02, "bare_electron_affinity_eV": 3.71}, "film": {"formula": "Zr2InN", "space_group": "P6_3/mmc", "lattice_lengths_A": [3.285, 3.285, 14.876], "face": "(0001)", "cells_in_the_ending": 1, "outer_planes_before_relaxing": "Zr, N at 1.3 Å, Zr at 2.5 Å", "on_the_relaxed_bare_face": "each element's outermost atom lies at a depth of 0.0 Å for Zr, 1.3 Å for N and 5.1 Å for In", "note": "The lattice lengths are the unstrained crystal's, and the bare levels the strained film's.", "bare_work_function_eV": 4.63}, "fit": "7 cells of Zr₂InN(0001) on 4 of PbS(111), with [41-50] along [01-1], in 61.2 Å² and 112 atoms; the film is strained by −3.3% and −3.3% in the plane and +2.3% along its normal", "values": {"electron_barrier_eV": -0.07, "hole_barrier_eV": 0.38, "work_of_separation_J_per_m2": 1.67, "shortest_distance_across_A": 2.54, "interface_dipole_eV": 0.99}, "standard_errors": {"electron_barrier_eV": 0.07, "hole_barrier_eV": 0.07, "interface_dipole_eV": 0.07}, "definitions": {"electron_barrier_eV": "The substrate's conduction edge less the Fermi level.", "hole_barrier_eV": "The Fermi level less the substrate's valence edge.", "work_of_separation_J_per_m2": "The energy to part the interface into two relaxed slabs, with the film still strained.", "shortest_distance_across_A": "The shortest distance between an atom of the substrate and one of the film.", "interface_dipole_eV": "How far joining raises the film's levels against the substrate's, from where a common vacuum level puts them.", "standard_errors": "Rough allowances for tied endings, a field in a slab, charge in r²SCAN's bands or a semimetal's gap on the k-mesh. They aren't statistical, and leave out the method's own error."}, "search": ["the learned potential PET-MAD, with D3's dispersion, relaxed 32 placings of 2 pairs of endings, and has a work of separation of 1.38 J/m² for this one", "PbS(111) is made neutral by a partly filled outer plane, and ends, before relaxing and in 2 cells of its face, in Pb, S₂ at 1.7 Å", "Zr₂InN ends, before relaxing and in one cell of its face, in Zr, N at 1.3 Å, Zr at 2.5 Å"], "other_endings": ["in the same DFT with Zr₂InN ending in In, Zr at 2.5 Å, which ranks 1.32 J/m² behind: electron barrier 0.16 eV, hole barrier 0.14 eV, dipole +0.13 eV and work of separation 0.36 J/m², with a bare work function of 4.00 eV for Zr₂InN and In–Pb nearest across (its joined cell's furthest atom, of Pb, moved 0.47 Å; less sure, for charge in r²SCAN's own bands)"], "bonding": "shortest distance across 2.54 Å (Zr–S, the film's atom first); contacts within 1.17 times their covalent radii and 0.7 Å of both atoms' shortest: Zr–S 4.9 per nm² at 2.54–2.60 Å, Zr–Pb 4.9 per nm² at 2.78–3.71 Å", "structure": {"cell_A": [[4.203, 7.28, 0.0], [-8.407, 0.0, 0.0], [0.0, 0.0, 51.84]], "symbols": "Pb S S Pb Pb S S Pb Pb S S Pb Pb S S Pb Pb S S Pb Pb S S Pb Pb S S Pb Pb S S Pb Pb S S Pb Pb S S Pb Pb S S Pb Pb S S Pb Pb S S Pb Pb S S Pb In Zr N Zr In Zr N Zr In Zr N Zr In Zr N Zr In Zr N Zr In Zr N Zr In Zr N Zr In Zr N Zr In Zr N Zr In Zr N Zr In Zr N Zr In Zr N Zr In Zr N Zr In Zr N Zr", "substrate_atoms": 56, "positions_from_the_learned_potential_A": [[-2.1, 6.24, 6.57], [-4.2, 5.03, 7.88], [-2.11, 1.09, 8.09], [-4.21, 0.05, 9.72], [-2.1, 3.64, 9.73], [-2.1, 5.99, 11.49], [-4.2, 2.51, 11.4], [-2.1, 1.21, 13.17], [-4.2, 4.85, 13.17], [-4.2, 0.0, 14.89], [-2.1, 3.64, 14.89], [-4.2, 2.43, 16.61], [-2.1, 6.07, 16.61], [-2.1, 1.21, 18.32], [-4.2, 4.85, 18.32], [-2.1, 3.64, 20.04], [0.0, 0.0, 20.04], [-4.2, 2.43, 21.75], [-2.1, 6.07, 21.75], [-4.2, 4.85, 23.47], [-2.1, 1.21, 23.47], [-2.1, 3.67, 25.39], [4.18, 7.27, 25.07], [-2.11, 6.01, 26.96], [-4.23, 2.42, 26.93], [-4.15, 4.77, 28.45], [-2.15, 1.28, 28.53], [-2.23, 3.41, 30.0], [2.11, 6.24, 6.57], [0.0, 5.03, 7.88], [-6.31, 1.09, 8.09], [-0.0, 0.05, 9.72], [-6.3, 3.64, 9.73], [2.1, 5.99, 11.49], [0.0, 2.51, 11.4], [-6.3, 1.21, 13.17], [0.0, 4.85, 13.17], [0.0, 0.0, 14.89], [2.1, 3.64, 14.89], [-0.0, 2.43, 16.61], [2.1, 6.07, 16.61], [-6.3, 1.21, 18.32], [0.0, 4.85, 18.32], [2.1, 3.64, 20.04], [-4.2, 0.0, 20.04], [-0.0, 2.43, 21.75], [2.1, 6.07, 21.75], [-0.0, 4.85, 23.47], [-6.3, 1.21, 23.47], [2.08, 3.7, 25.15], [0.05, 7.22, 25.09], [2.06, 6.02, 26.92], [0.01, 2.45, 27.01], [-0.03, 4.85, 28.45], [-7.25, 0.1, 30.73], [-6.28, 2.88, 29.85], [2.4, 6.38, 45.27], [1.2, 4.98, 42.72], [0.6, 6.72, 41.45], [2.4, 6.37, 40.15], [1.2, 4.98, 37.64], [2.4, 6.36, 35.13], [0.61, 6.72, 33.87], [1.21, 4.97, 32.51], [1.8, 3.26, 45.27], [0.59, 1.86, 42.72], [-0.0, 3.6, 41.45], [1.8, 3.25, 40.15], [0.6, 1.86, 37.64], [1.81, 3.24, 35.16], [0.03, 3.6, 33.9], [0.6, 1.88, 32.57], [-3.6, 4.3, 45.27], [-4.81, 2.9, 42.72], [-5.41, 4.64, 41.45], [-3.61, 4.29, 40.15], [-4.8, 2.9, 37.64], [-3.61, 4.29, 35.16], [-5.42, 4.63, 33.86], [-4.77, 2.9, 32.62], [-7.2, 0.14, 45.27], [-4.21, 6.02, 42.72], [-0.6, 0.48, 41.45], [-7.21, 0.13, 40.15], [-4.2, 6.02, 37.64], [-7.21, 0.12, 35.15], [-0.61, 0.46, 33.82], [-4.22, 6.01, 32.52], [-4.2, 1.18, 45.27], [-1.21, 7.06, 42.72], [-6.01, 1.52, 41.45], [-4.21, 1.17, 40.15], [-1.2, 7.06, 37.64], [-4.21, 1.16, 35.15], [-6.01, 1.5, 33.83], [-1.19, 7.08, 32.49], [-1.2, 2.22, 45.27], [-2.41, 0.82, 42.72], [-3.01, 2.56, 41.45], [-1.2, 2.21, 40.15], [-2.4, 0.82, 37.64], [-1.2, 2.18, 35.16], [-2.98, 2.52, 33.91], [-2.42, 0.82, 32.5], [-0.6, 5.34, 45.27], [-1.81, 3.94, 42.72], [-2.41, 5.68, 41.45], [-0.6, 5.33, 40.15], [-1.8, 3.94, 37.64], [-0.59, 5.34, 35.15], [-2.41, 5.71, 33.85], [-1.79, 3.93, 32.72]], "relaxed_positions_A": [[-2.1, 6.24, 6.57], [-4.2, 5.03, 7.88], [-2.11, 1.09, 8.09], [-4.21, 0.05, 9.72], [-2.1, 3.64, 9.73], [-2.1, 5.99, 11.49], [-4.2, 2.51, 11.4], [-2.1, 1.21, 13.17], [-4.2, 4.85, 13.17], [-4.2, 0.0, 14.89], [-2.1, 3.64, 14.89], [-4.2, 2.43, 16.61], [-2.1, 6.07, 16.61], [-2.1, 1.21, 18.32], [-4.2, 4.85, 18.32], [-2.1, 3.64, 20.04], [0.0, 0.0, 20.04], [-4.2, 2.43, 21.75], [-2.1, 6.07, 21.75], [-4.2, 4.85, 23.47], [-2.1, 1.21, 23.47], [-2.06, 3.66, 25.42], [4.17, 7.26, 25.11], [-2.06, 6.01, 26.97], [-4.19, 2.38, 26.91], [-4.14, 4.74, 28.45], [-2.16, 1.28, 28.66], [-2.19, 3.53, 29.94], [2.11, 6.24, 6.57], [0.0, 5.03, 7.88], [-6.31, 1.09, 8.09], [-0.0, 0.05, 9.72], [-6.3, 3.64, 9.73], [2.1, 5.99, 11.49], [0.0, 2.51, 11.4], [-6.3, 1.21, 13.17], [0.0, 4.85, 13.17], [0.0, 0.0, 14.89], [2.1, 3.64, 14.89], [0.0, 2.43, 16.61], [2.1, 6.07, 16.61], [-6.3, 1.21, 18.32], [0.0, 4.85, 18.32], [2.1, 3.64, 20.04], [-4.2, 0.0, 20.04], [0.0, 2.43, 21.75], [2.1, 6.07, 21.75], [0.0, 4.85, 23.47], [-6.3, 1.21, 23.47], [2.08, 3.69, 25.19], [0.06, 7.21, 25.12], [2.08, 6.01, 26.91], [0.04, 2.41, 27.05], [-0.01, 4.83, 28.53], [-7.35, 0.19, 30.64], [-6.03, 2.72, 29.79], [2.34, 6.4, 45.21], [1.13, 5.01, 42.66], [0.53, 6.74, 41.39], [2.33, 6.39, 40.09], [1.14, 5.01, 37.58], [2.34, 6.4, 35.01], [0.56, 6.74, 33.74], [1.15, 4.99, 32.46], [1.74, 3.28, 45.21], [0.53, 1.89, 42.66], [-0.07, 3.62, 41.39], [1.73, 3.27, 40.09], [0.54, 1.89, 37.58], [1.74, 3.26, 35.08], [-0.03, 3.64, 33.82], [0.53, 1.9, 32.48], [-3.66, 4.32, 45.21], [-4.87, 2.93, 42.66], [-5.47, 4.66, 41.39], [-3.67, 4.31, 40.09], [-4.87, 2.93, 37.58], [-3.69, 4.31, 35.09], [-5.5, 4.67, 33.78], [-4.82, 2.95, 32.57], [-7.27, 0.16, 45.21], [-4.27, 6.05, 42.66], [-0.67, 0.5, 41.39], [-7.27, 0.15, 40.09], [-4.27, 6.05, 37.58], [-7.27, 0.16, 35.03], [-0.67, 0.48, 33.72], [-4.26, 6.04, 32.42], [-4.27, 1.2, 45.21], [-1.27, 7.09, 42.66], [-6.07, 1.54, 41.39], [-4.27, 1.19, 40.09], [-1.26, 7.09, 37.58], [-4.27, 1.17, 35.04], [-6.07, 1.52, 33.75], [-1.27, 7.11, 32.4], [-1.26, 2.24, 45.21], [-2.47, 0.85, 42.66], [-3.07, 2.58, 41.39], [-1.27, 2.23, 40.09], [-2.46, 0.85, 37.58], [-1.25, 2.21, 35.07], [-3.03, 2.54, 33.82], [-2.49, 0.87, 32.37], [-0.66, 5.36, 45.21], [-1.87, 3.97, 42.66], [-2.47, 5.7, 41.39], [-0.67, 5.35, 40.09], [-1.86, 3.97, 37.58], [-0.65, 5.37, 35.06], [-2.47, 5.74, 33.78], [-1.84, 3.96, 32.66]], "largest_force_eV_per_A": 0.061}, "notes_on_the_results": {"warnings": ["PbS's bare levels, and so the dipole, are those of its partly filled plane, and may be far from a real surface's. So may the line-up, where the crystals hardly bond.", "Spin–orbit coupling may close or invert PbS's gap, so its edges may be out by a few tenths of an eV.", "A negative barrier's size isn't reliable, since the edges were corrected after the charge had settled, and the k-mesh misses the band's extremum. It means that there is little or no barrier, and that the other is about the gap.", "The joined cell has rearranged, moving an atom of S in PbS by 2.5 Å, and another search could end elsewhere.", "The crystals have begun to react or mix, and the values include that. These atoms have lost at least half of their shortest bonds to their own crystal, and are bonded to the other: 1 S of PbS (from Pb to Zr).", "The comparison with measurements had no search of the whole zone, and took every spin–orbit shift from r²SCAN, so it doesn't test how the edges of PbS are found here."]}, "run_times": ["structure search with the learned potential PET-MAD and D3 (112 atoms): 168 s on 16 vCPUs (AMD EPYC).", "r²SCAN+rVV10 potentials and edges of a bulk crystal in our DFT code (2 atoms): 5 s on 16 vCPUs (AMD EPYC).", "HSE06 band edges of a bulk crystal in our DFT code (2 atoms): 8 s on 16 vCPUs (AMD EPYC).", "r²SCAN+rVV10 relaxation of a slab in our DFT code, 5 runs (56 to 112 atoms): 44 to 265 s each on 16 vCPUs (AMD EPYC, Intel Xeon).", "r²SCAN+rVV10 single point of a slab in our DFT code, 2 runs (112 atoms): 211 to 251 s each on 60 vCPUs (AMD EPYC).", "r²SCAN+rVV10 single point of a slab in our DFT code, 3 runs (56 atoms): 81 to 184 s each on 16 vCPUs (AMD EPYC, Intel Xeon).", "HSE06 band edges of PbS, at listed points and over the zone, in our DFT code (2 atoms): 9 s on 16 vCPUs (AMD EPYC).", "HSE06 band edges of PbS over the zone, without and with spin–orbit coupling, each started from r²SCAN, in our DFT code (2 atoms): 54 s on 16 vCPUs (Intel Xeon)."]}